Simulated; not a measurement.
{"series": "N₂ molecules in amorphous In–Ga–Zn oxide (In:Ga:Zn = 2:1:1)", "what_changes": "the site", "about": "These values are gathered from the members' own records, and the series may have further members that aren't given here. A pair of members is compared in the methods that have both. The methods disagree on it if two put it in opposite orders, each by more than any stated margin, and it's otherwise too close to tell if one is within that margin. Signs are counted likewise. A percentage is null where the mean size is within the margin. Agreement between methods doesn't show that they're right.", "quantities": [{"quantity": "the barrier of the lowest hop found at charge 0 (N₂ moves to another place), in eV", "methods_and_checks": ["Plane-wave PAW DFT in our DFT code, in periodic amorphous cells of about 72 metal atoms that a learned potential quenched and r²SCAN relaxed. r²SCAN found the structures, and the hybrids are single points there. DD-PBE0 has 1/ε∞ of exact exchange, and HISS is a double range-separated hybrid. Each site is an O that was chosen beside its cell's widest void. \"HSE06, relaxed\" is no single point, but has each structure converged again in HSE06. At each charge DFT relaxed starting structures about the site. Where a first round of those gave a form of the wanted sort, with an even number of electrons, a learned potential proposed more. The lowest form of that sort was taken, which needn't be the lowest in the cell. Where hops were searched, it then settled, step by step, into any lower minimum that it reaches with its charge kept, either over less than 0.2 eV or, if that minimum is no hop away, by a way no higher than its lowest hop. The film wasn't annealed about it. Only whole, neutral N₂ was searched. The first starts lay within about 3.5 Å of the chosen O, and were followed wherever they relaxed to. No dispersion correction was added, which would lower a molecule's energy in the film. Its turning and rattling are treated as harmonic vibrations, which is crude in a wide void. A hop moves the defect by over 1.5 Å, or changes which anions are bonded to each other. It keeps its charge all the way, and in r²SCAN has a barrier back of at least 0.15 eV. Ways on which the charge leaves for a band weren't aimed at, and don't count. A hop may only cross the void that it's in, and leaving that can take several times as much, so the lowest doesn't show how mobile it is. It starts beside its cell's widest void, so the barriers to leaving that are probably higher than those between narrower places. A hop's barrier is r²SCAN's highest saddle over the start, with no zero-point energy or correction for images. Where it has several, those within 0.1 eV of that one were tested too, and some lower ones, as where its prefactor is large. Its rate adds the waiting time over any of them that lengthens the wait by a quarter or more in some method. An untested one may still be the slowest. A rate is along that one way, and counts no time in any minimum but the start. A hop's end may fall further. A single hop may be undone, so these aren't the activation energies of diffusion. A hop is a site's lowest of its sort in r²SCAN, even where the defect would sooner ionise. A site has no value where none of that sort was converged, and may have none where its search suggests a lower one, so those that have one needn't be typical. Nor has it one in a method in which the hop is shallow, with a filled level at its start or a counted saddle over the conduction edge or within 0.3 eV of it. Of a site's hops that end with the same sort of bonds among anions, only the lowest counts, and none does where a lower way was left unjoined. At 14 sites of seven such defects in two compositions, r²SCAN's search was repeated with about twice the starts and paths. Two, of F and Cl in an O's place, found lower starts and hadn't ended. Of the others' 14 lowest barriers, eight stayed within 0.05 eV, and six fell, by 3 to 23%, so a lower hop is often missed. Converged again in cells four times as large, in r²SCAN at the lower cutoff, 13 barriers moved by 0.06 eV (root mean square; 4% of their mean), and one of them by about 20%. Another, which moves 26 atoms, didn't converge there. At the same structures, 94 r²SCAN barriers, none of them O₂'s, differed in VASP by 0.05 eV (root mean square; 4% of their mean), and the oxide ion's by 9%. Against the RPA at the same structures, 131 barriers of F, Cl, N₂ and the oxide ion differed by 8% in r²SCAN, 4% in HSE06, 5% in DD-PBE0 and 14% in HISS (root mean squares, over their mean of 1.3 eV). These defects' prefactors weren't tested, and nor was the harmonic approximation. We know of no measured barrier or rate that is surely this defect's, so these values are unchecked."], "members": [{"member": "cell 1, site 86", "r²SCAN": 1.35, "HSE06": 1.41, "DD-PBE0": 1.4, "HISS": 1.42, "HSE06, relaxed": 1.42}, {"member": "cell 2, site 105", "note": "It starts from a lower form than the first search's, into which it settled.", "r²SCAN": 0.93, "HSE06": 0.89, "DD-PBE0": 0.9, "HISS": 0.93, "HSE06, relaxed": 0.9}, {"member": "cell 3, site 142", "r²SCAN": 2.6, "HSE06": 2.54, "DD-PBE0": 2.51, "HISS": 2.41}, {"member": "cell 4, site 163", "r²SCAN": 0.88, "HSE06": 0.85, "DD-PBE0": 0.85, "HISS": 0.85, "HSE06, relaxed": 0.83}, {"member": "cell 5, site 138", "r²SCAN": 3.66, "HSE06": 3.83, "DD-PBE0": 3.83, "HISS": 3.88, "HSE06, relaxed": 3.84}, {"member": "cell 6, site 132", "r²SCAN": 0.44, "HSE06": 0.4, "DD-PBE0": 0.39, "HISS": 0.34, "HSE06, relaxed": 0.39}, {"member": "cell 7, site 144", "r²SCAN": 1.65, "HSE06": 1.62, "DD-PBE0": 1.61, "HISS": 1.58}, {"member": "cell 8, site 95", "r²SCAN": 2.9, "HSE06": 2.86, "DD-PBE0": 2.84, "HISS": 2.71, "HSE06, relaxed": 2.87}], "agreement": {"margin": 0.05, "all methods": {"on_each_member's_sign": {"agree": 8, "disagree": 0}, "on_each_pair's_order": {"agree": 27, "disagree": 0, "too_close_to_tell": 1}}, "HSE06 against r²SCAN": {"on_each_member's_sign": {"agree": 8, "disagree": 0}, "on_each_pair's_order": {"agree": 27, "disagree": 0, "too_close_to_tell": 1}, "mean_difference": -0.00125, "mean_absolute_difference_as_percent_of_the_mean_size": 3.3, "mean_absolute_difference_in_changes_between_members_as_percent_of_their_mean_size": 5.7}, "DD-PBE0 against r²SCAN": {"on_each_member's_sign": {"agree": 8, "disagree": 0}, "on_each_pair's_order": {"agree": 27, "disagree": 0, "too_close_to_tell": 1}, "mean_difference": -0.01, "mean_absolute_difference_as_percent_of_the_mean_size": 3.6, "mean_absolute_difference_in_changes_between_members_as_percent_of_their_mean_size": 6.4}, "HISS against r²SCAN": {"on_each_member's_sign": {"agree": 8, "disagree": 0}, "on_each_pair's_order": {"agree": 27, "disagree": 0, "too_close_to_tell": 1}, "mean_difference": -0.0363, "mean_absolute_difference_as_percent_of_the_mean_size": 6.0, "mean_absolute_difference_in_changes_between_members_as_percent_of_their_mean_size": 11.9}, "HSE06, relaxed against r²SCAN": {"on_each_member's_sign": {"agree": 6, "disagree": 0}, "on_each_pair's_order": {"agree": 14, "disagree": 0, "too_close_to_tell": 1}, "mean_difference": 0.015, "mean_absolute_difference_as_percent_of_the_mean_size": 4.0, "mean_absolute_difference_in_changes_between_members_as_percent_of_their_mean_size": 6.7}}}, {"quantity": "the formation energy at charge 0, in eV", "methods_and_checks": ["Plane-wave PAW DFT in our DFT code, in periodic amorphous cells of about 72 metal atoms that a learned potential quenched and r²SCAN relaxed. r²SCAN found the structures, and the hybrids are single points there. DD-PBE0 has 1/ε∞ of exact exchange, and HISS is a double range-separated hybrid. Each site is an O that was chosen beside its cell's widest void. \"HSE06, relaxed\" is no single point, but has each structure converged again in HSE06. At each charge DFT relaxed starting structures about the site. Where a first round of those gave a form of the wanted sort, with an even number of electrons, a learned potential proposed more. The lowest form of that sort was taken, which needn't be the lowest in the cell. Where hops were searched, it then settled, step by step, into any lower minimum that it reaches with its charge kept, either over less than 0.2 eV or, if that minimum is no hop away, by a way no higher than its lowest hop. The film wasn't annealed about it. Only whole, neutral N₂ was searched. The first starts lay within about 3.5 Å of the chosen O, and were followed wherever they relaxed to. No dispersion correction was added, which would lower a molecule's energy in the film. Its turning and rattling are treated as harmonic vibrations, which is crude in a wide void. A formation energy counts from the free molecule at rest. A site that has no such form, as one that traps nothing, has no value. At 30 sites of ten such defects in three compositions, r²SCAN's search was repeated with up to twice the starts and other random shakes. Of their 55 forms, 51 kept their energy within 0.05 eV. The other four differed by 0.3 to 0.5 eV (20 to 35% of r²SCAN's mean gap), two each way, so a search can miss a lower form. In cells four times as large, relaxed again in r²SCAN at the lower cutoff and with no new search, 55 formation energies moved by 0.13 eV, and 39 levels by 0.12 (root mean squares; both about 9% of that gap). Those of charged added O, of two holes and of two trapped electrons moved by up to 0.5. At the same structures, 16 r²SCAN levels differed in VASP by 0.04 eV, and 47 formation energies by 0.08 (root mean squares; 3 and 6% of that gap). No energy or level of this defect in an amorphous film was compared with a measurement, so those and their trends with composition are unchecked."], "members": [{"member": "cell 1, site 86", "r²SCAN": 1.24, "HSE06": 1.65, "DD-PBE0": 1.63, "HISS": 1.57, "HSE06, relaxed": 1.64}, {"member": "cell 2, site 105", "note": "A form of it settled lower while its hops were searched.", "r²SCAN": 1.0, "HSE06": 1.4, "DD-PBE0": 1.37, "HISS": 1.23, "HSE06, relaxed": 1.41}, {"member": "cell 3, site 142", "note": "A form of it settled lower while its hops were searched.", "r²SCAN": 1.17, "HSE06": 1.45, "DD-PBE0": 1.4, "HISS": 1.15, "HSE06, relaxed": 1.46}, {"member": "cell 4, site 163", "r²SCAN": 1.15, "HSE06": 1.41, "DD-PBE0": 1.36, "HISS": 1.11, "HSE06, relaxed": 1.42}, {"member": "cell 5, site 138", "r²SCAN": -0.1, "HSE06": 0.18, "DD-PBE0": 0.17, "HISS": 0.12, "HSE06, relaxed": 0.17}, {"member": "cell 6, site 132", "r²SCAN": 1.79, "HSE06": 2.13, "DD-PBE0": 2.09, "HISS": 1.92, "HSE06, relaxed": 2.14}, {"member": "cell 7, site 144", "note": "A form of it settled lower while its hops were searched.", "r²SCAN": 1.15, "HSE06": 1.62, "DD-PBE0": 1.6, "HISS": 1.57}, {"member": "cell 8, site 95", "r²SCAN": 0.23, "HSE06": 0.54, "DD-PBE0": 0.52, "HISS": 0.41, "HSE06, relaxed": 0.53}], "agreement": {"margin": 0.05, "all methods": {"on_each_member's_sign": {"agree": 7, "disagree": 1}, "on_each_pair's_order": {"agree": 22, "disagree": 2, "too_close_to_tell": 4}}, "HSE06 against r²SCAN": {"on_each_member's_sign": {"agree": 7, "disagree": 1}, "on_each_pair's_order": {"agree": 22, "disagree": 0, "too_close_to_tell": 6}, "mean_difference": 0.344, "mean_absolute_difference_as_percent_of_the_mean_size": 35.1, "mean_absolute_difference_in_changes_between_members_as_percent_of_their_mean_size": 13.4}, "DD-PBE0 against r²SCAN": {"on_each_member's_sign": {"agree": 7, "disagree": 1}, "on_each_pair's_order": {"agree": 22, "disagree": 0, "too_close_to_tell": 6}, "mean_difference": 0.314, "mean_absolute_difference_as_percent_of_the_mean_size": 32.1, "mean_absolute_difference_in_changes_between_members_as_percent_of_their_mean_size": 14.8}, "HISS against r²SCAN": {"on_each_member's_sign": {"agree": 7, "disagree": 1}, "on_each_pair's_order": {"agree": 22, "disagree": 2, "too_close_to_tell": 4}, "mean_difference": 0.181, "mean_absolute_difference_as_percent_of_the_mean_size": 20.1, "mean_absolute_difference_in_changes_between_members_as_percent_of_their_mean_size": 28.3}, "HSE06, relaxed against r²SCAN": {"on_each_member's_sign": {"agree": 6, "disagree": 1}, "on_each_pair's_order": {"agree": 18, "disagree": 0, "too_close_to_tell": 3}, "mean_difference": 0.327, "mean_absolute_difference_as_percent_of_the_mean_size": 34.3, "mean_absolute_difference_in_changes_between_members_as_percent_of_their_mean_size": 9.4}}}]}